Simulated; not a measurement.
{"formula": "Ra2AgF6", "space_group": "Cmce", "property": "band gap", "method": {"name": "HSE06, without phonons or spin–orbit coupling, but for the values that name the coupling", "program": "dft", "known_error": "We have no test on such magnets, and in our tests on 44 magnetic insulators of 3d metals HSE06 missed the measured gap by 0.7 eV on average."}, "notes": ["The least direct gap is taken within one spin.", "HSE06's band edges were sought on its k-mesh, at points where the ground state's bands lie at or near their edges, and where its own levels pointed to a narrower gap. So a place that symmetry doesn't fix is usually taken from those bands, and is only rough.", "That is with the moments along c, and is only an estimate, since a magnet's band edges may be other states in the two methods.", "Coordinates of k are in the reciprocal axes of the conventional cell.", "The remaining notes are on the crystal's structure and ground state.", "Nearly all the compounds of Ra from which the hull is built are copies of like elements' compounds, so a missing competing phase is likelier than usual.", "r²SCAN can choose the wrong magnetic order, or give one to a crystal that really has none."], "caution": "The crystal's structure or ground state is in some doubt; see the notes after the results.", "structure": {"cell": {"a": 16.292, "b": 6.218, "c": 6.163}, "sites": [["Ag", "4a", 0, 0, 0], ["Ra", "8d", 0.3466, 0, 0], ["F", "8d", 0.1275, 0, 0], ["F", "8e", 0.25, 0.252, 0.25], ["F", "8f", 0, 0.1519, 0.3079]], "relaxed_in": "r²SCAN", "starting_structure": "a guess, made by putting other elements into another crystal's structure, with its cell estimated from like compounds, by learned potentials and a fit to DFT's volumes"}, "values": {"band_gap_eV": 2.71, "gap_type": "between opposite spins", "valence_top_at": "Γ", "conduction_bottom_at": "near k = (1, 0.27, 0.06)", "least_direct_gap_eV": 2.91, "least_direct_gap_at": "zone-boundary point k = (1, 0, 0)", "band_gap_with_spin_orbit_eV": 2.69, "sizes_of_the_largest_moments_within_atomic_spheres_μB": {"Ag": 0.61, "F": 0.1}}, "ground_state": {"method": "r²SCAN", "program": "dft", "energy_above_hull_meV_per_atom": 0, "band_gap_eV": 1.04, "band_gap_with_spin_orbit_eV": 1.02, "magnetic_order": "ferromagnetic", "kind_of_order_is_decided_in_this_method": false}, "notes_on_the_results": {"notes": ["The valence top is in the majority spin, and the conduction bottom in the other.", "The gap with spin–orbit coupling is HSE06's, less the 0.02 eV that the coupling takes from the gap in r²SCAN on this structure.", "The remaining notes are on the crystal's structure and ground state.", "The magnetic order is undecided, since the lowest states are too close to rank with confidence."]}, "run_times": {"this_property": ["HSE06 single point with band energies (18 atoms, 24 k-points, bands at 5 k-points, spin-polarised): 66 s on 32 vCPUs (Intel Xeon)."]}}